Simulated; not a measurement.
{"title": "Ordered monolayers of R–OH (R = dodecyl) on bare MgO(100)", "method": "Plane-wave PAW DFT in VASP 6.6.1, at 0 K with no vibrations. rev-vdW-DF2 relaxed the structures, and r²SCAN+rVV10, optB88-vdW and BEEF-vdW are single points on those. The three vdW-DFs use VASP's recommended PAW datasets at 500 eV, and r²SCAN+rVV10 harder ones at 600 eV. The single points have real-space projectors, a dipole correction and on a metal a finer mesh of k-points than the relaxations. Smearing is Gaussian, of 0.15 eV on a metal and otherwise 0.03, and energies are extrapolated to none. At each density, rigid molecules with extended chains were packed from random starts, the learned potential PET-MAD-S with D3 relaxed and varied the best of those, and DFT relaxed the lowest few. The free molecule is the lowest of up to four conformers, with its chain extended. A second search on the potential began from the lowest arrangements of the heads and their protons that it had found with ethyl tails.", "known_errors": "This kind of calculation missed our marks against measured monolayers, each of which was compared at its measured density, or else at the one with the lowest energy per molecule. For 33 layers the change of work function was off by 0.5 to 0.6 eV (69 to 87%, by the functional), mostly too negative, which is about as poor as guessing one value. Only 8 of those were measured from a clean face, and there rev-vdW-DF2 was off by 0.4 eV (56%). The tilts of 22 were off by 23° (109%), mostly too large. The thicknesses of 13 were off by 18%, and the densities of 18 by 19%, both mostly too small. The energies are unchecked. A second, harder search of 55 random layers found a packing over 0.1 eV lower for 3 of them, by up to 0.3 eV (16%). It moved their changes of work function, which depend strongly on the packing, by about 0.14 eV (12%) on average, and by up to 1.6 eV. Finer k-points moved 16 layers' energies by at most 0.02 eV (0.3% on average). The layer is a perfect crystal with at most three molecules in its cell, on a flat face. So small a cell can space the heads unevenly, which overstates a layer's crowding. A real layer has disordered chains, domains and pinholes, and may rebuild the face, as thiolates do on Cu, Ag and Au by binding adatoms. The search started from the stated form of the head, with acidic protons free to move, so another form may be lower. No barrier to forming the layer, or to its falling apart, was calculated. The energies leave out the entropy that a gas loses on binding, and any solvent, so they don't by themselves say which density forms. ", "face": {"name": "bare MgO(100)", "made": "The slab was cut from the bulk crystal, with 3 planes, of which the lowest is held. Its back is bare and relaxed. It keeps the lattice constants of r²SCAN+rVV10, and was relaxed again in each layer's own cell."}, "molecule": {"formula": "C₁₂H₂₆O", "smiles": "OCCCCCCCCCCCC", "R": "dodecyl"}, "equation": "R–OH → RO* + H*", "notation": "* marks what is on the face, and a negative energy is downhill from the clean face and the gas. The H* is on one of the face's anions. A tilt is from the face's normal, and the thickness runs from the clean face's highest atom to each molecule's highest, both other than H, and is averaged over the cell's molecules. The change of work function is that of the vacuum level over the face, against that under the slab. It leaves out band bending.", "layers": [{"molecules_per_nm²": 4.55, "area_per_molecule_Å²": 22.0, "molecules_in_the_cell": 2, "k_points": "3×3", "energy_of_the_equation_per_molecule_eV": {"rev-vdW-DF2": -1.72, "r²SCAN+rVV10": -1.84, "optB88-vdW": -2.19, "BEEF-vdW": -1.31}, "energy_per_area_in_rev-vdW-DF2_eV_per_nm²": -7.8, "change_of_work_function_eV": {"rev-vdW-DF2": 0.03, "r²SCAN+rVV10": 0.1, "optB88-vdW": 0.03, "BEEF-vdW": 0.1}, "tilt_of_each_tail_degrees": [39, 39], "thickness_Å": 14.1, "gauche_bonds_within_the_cell's_tails": 0, "each_molecule's_bonds_to_the_face_Å": ["O–Mg 2.09", "O–Mg 2.06"], "packings_relaxed_with_the_potential": 437, "DFT's_other_packings_above_it_eV_per_molecule": [0.06, 0.1], "notes_on_the_results": {"doubts": ["Protons moved as it relaxed. In each cell the molecules have given 1 to the face, where by the equation they give 2. The values are of the relaxed structure."]}}, {"molecules_per_nm²": 3.79, "area_per_molecule_Å²": 26.4, "molecules_in_the_cell": 1, "k_points": "3×4", "energy_of_the_equation_per_molecule_eV": {"rev-vdW-DF2": -1.61, "r²SCAN+rVV10": -1.69, "optB88-vdW": -2.07, "BEEF-vdW": -1.26}, "energy_per_area_in_rev-vdW-DF2_eV_per_nm²": -6.1, "change_of_work_function_eV": {"rev-vdW-DF2": -0.5, "r²SCAN+rVV10": -0.48, "optB88-vdW": -0.51, "BEEF-vdW": -0.5}, "tilt_of_each_tail_degrees": [48], "thickness_Å": 12.1, "gauche_bonds_within_the_cell's_tails": 0, "each_molecule's_bonds_to_the_face_Å": ["O–Mg 2.19"], "packings_relaxed_with_the_potential": 197, "DFT's_other_packings_above_it_eV_per_molecule": [0.04, 0.08], "doubts": ["Some of these results are doubtful; see the notes after them."], "notes_on_the_results": {"doubts": ["Protons moved as it relaxed. In each cell the molecules have given none to the face, where by the equation they give 1. The values are of the relaxed structure."]}}, {"molecules_per_nm²": 3.25, "area_per_molecule_Å²": 30.8, "molecules_in_the_cell": 2, "k_points": "2×3", "energy_of_the_equation_per_molecule_eV": {"rev-vdW-DF2": -1.62, "r²SCAN+rVV10": -1.71, "optB88-vdW": -2.07, "BEEF-vdW": -1.26}, "energy_per_area_in_rev-vdW-DF2_eV_per_nm²": -5.2, "change_of_work_function_eV": {"rev-vdW-DF2": 0.04, "r²SCAN+rVV10": 0.08, "optB88-vdW": 0.04, "BEEF-vdW": 0.09}, "tilt_of_each_tail_degrees": [55, 55], "thickness_Å": 10.7, "gauche_bonds_within_the_cell's_tails": 0, "each_molecule's_bonds_to_the_face_Å": ["O–Mg 2.13", "O–Mg 2.11"], "packings_relaxed_with_the_potential": 408, "DFT's_other_packings_above_it_eV_per_molecule": [0.01, 0.19], "notes_on_the_results": {"doubts": ["Protons moved as it relaxed. In each cell the molecules have given 1 to the face, where by the equation they give 2. The values are of the relaxed structure."]}}], "between_the_densities": {"molecules_per_nm²_with_the_lowest_energy_per_molecule": {"rev-vdW-DF2": 4.55, "r²SCAN+rVV10": 4.55, "optB88-vdW": 4.55, "BEEF-vdW": 4.55}, "one_density_is_within_0.05_eV_of_the_lowest_in_every_method": true, "energy_of_each_added_molecule_eV": {"from 3.25 to 3.79 per nm²": {"rev-vdW-DF2": -1.6, "r²SCAN+rVV10": -1.6, "optB88-vdW": -2.1, "BEEF-vdW": -1.3}, "from 3.79 to 4.55 per nm²": {"rev-vdW-DF2": -2.3, "r²SCAN+rVV10": -2.6, "optB88-vdW": -2.8, "BEEF-vdW": -1.6}}, "note": "An added molecule's energy is a small difference between two layers, which magnifies their errors several times."}, "structure_of_one_layer": {"molecules_per_nm²": 4.55, "cell_Å": [[-5.933, 2.966, 0.0], [-2.966, -5.933, 0.0], [0.0, 0.0, 42.0]], "atoms_Å": ["Mg -5.95 -0.01 1.04 held", "O -4.47 -1.49 1.00 held", "Mg -4.46 -1.49 3.14", "O -5.97 -0.02 3.15", "Mg -5.90 0.05 5.23", "O -4.49 -1.45 5.25", "Mg -0.02 -0.01 1.04 held", "O -4.47 1.48 1.00 held", "Mg -4.47 1.49 3.14", "O -0.00 -0.00 3.16", "Mg -0.11 -0.08 5.42", "O -4.44 1.49 5.25", "Mg -2.98 -0.01 1.04 held", "O -1.50 -1.49 1.00 held", "Mg -1.51 -1.49 3.16", "O -2.99 -0.01 3.13", "Mg -2.99 0.00 5.22", "O -1.52 -1.51 5.27", "Mg -5.95 -2.97 1.04 held", "O -4.47 -4.46 1.00 held", "Mg -4.44 -4.46 3.15", "O -5.96 -2.95 3.14", "Mg -5.89 -3.03 5.21", "O -4.46 -4.47 5.23", "Mg -2.98 -2.97 1.04 held", "O -7.43 -1.49 1.00 held", "Mg -7.45 -1.49 3.11", "O -2.97 -2.98 3.17", "Mg -3.05 -2.90 5.41", "O -7.34 -1.46 5.41", "O -3.16 -3.09 7.48", "C -2.85 -2.18 8.56", "C -4.12 -1.77 9.30", "C -3.87 -0.86 10.50", "C -5.16 -0.52 11.26", "C -4.95 0.33 12.52", "C -6.26 0.62 13.26", "C -6.08 1.48 14.51", "C -7.39 1.77 15.25", "C -7.20 2.64 16.50", "C -8.49 2.94 17.26", "C -8.29 3.83 18.48", "C -9.58 4.12 19.24", "H -2.35 -1.30 8.12", "H -2.14 -2.66 9.25", "H -4.64 -2.69 9.63", "H -4.80 -1.27 8.58", "H -3.37 0.07 10.17", "H -3.16 -1.35 11.19", "H -5.85 0.01 10.57", "H -5.67 -1.46 11.54", "H -4.46 1.28 12.25", "H -4.25 -0.19 13.20", "H -6.75 -0.33 13.53", "H -6.96 1.14 12.57", "H -5.38 0.97 15.20", "H -5.59 2.44 14.24", "H -8.10 2.27 14.56", "H -7.87 0.82 15.54", "H -6.72 3.59 16.21", "H -6.48 2.14 17.18", "H -8.97 1.99 17.57", "H -9.21 3.42 16.57", "H -7.56 3.35 19.16", "H -7.82 4.78 18.16", "H -10.32 4.61 18.59", "H -9.41 4.78 20.10", "H -10.04 3.18 19.61", "O -8.51 -2.59 7.36", "C -7.90 -3.49 8.27", "C -7.74 -2.86 9.65", "C -9.07 -2.57 10.35", "C -8.89 -1.74 11.62", "C -10.20 -1.44 12.35", "C -10.01 -0.56 13.58", "C -11.31 -0.25 14.32", "C -11.12 0.62 15.56", "C -12.43 0.91 16.29", "C -12.27 1.76 17.55", "C -13.59 2.06 18.25", "C -13.44 2.90 19.51", "H -6.90 -3.81 7.90", "H -8.51 -4.42 8.36", "H -7.16 -1.93 9.54", "H -7.12 -3.53 10.29", "H -9.57 -3.53 10.59", "H -9.74 -2.04 9.65", "H -8.20 -2.27 12.31", "H -8.39 -0.79 11.36", "H -10.69 -2.39 12.64", "H -10.90 -0.94 11.65", "H -9.52 0.39 13.28", "H -9.30 -1.06 14.28", "H -12.02 0.25 13.62", "H -11.80 -1.20 14.61", "H -10.42 0.12 16.25", "H -10.64 1.57 15.27", "H -12.92 -0.05 16.56", "H -13.13 1.42 15.60", "H -11.76 2.71 17.28", "H -11.59 1.24 18.25", "H -14.26 2.58 17.54", "H -14.09 1.11 18.49", "H -12.82 2.38 20.26", "H -14.42 3.11 19.98", "H -12.95 3.87 19.30", "H -3.00 -4.08 7.71", "H -7.60 -1.77 6.36"]}, "run_times": ["rev-vdW-DF2 relaxation of a molecule in VASP, with the learned potential PET-MAD-S choosing the steps, 2 runs (39 atoms): 307 to 348 s each on 32 vCPUs (AMD EPYC).", "single points of a molecule in VASP, in rev-vdW-DF2, optB88-vdW, BEEF-vdW (39 atoms): 486 s on 32 vCPUs (AMD EPYC).", "single points of a molecule in VASP, in r²SCAN+rVV10 (39 atoms): 448 s on 32 vCPUs (AMD EPYC).", "search over packings with the learned potential PET-MAD-S and D3, 12 runs (48 to 120 atoms): 359 to 853 s each on 32 vCPUs (AMD EPYC, Intel Xeon).", "rev-vdW-DF2 relaxation in VASP, with the learned potential PET-MAD-S choosing the steps, 9 runs (57 to 120 atoms): 265 to 908 s each on 32 vCPUs (AMD EPYC, Intel Xeon).", "rev-vdW-DF2 relaxation in VASP, with the learned potential PET-MAD-S choosing the steps, 7 runs (18 to 42 atoms): 169 to 577 s each on 16 vCPUs (AMD EPYC, Intel Xeon).", "single points in VASP, in rev-vdW-DF2, optB88-vdW, BEEF-vdW, 3 runs (57 to 120 atoms): 207 to 498 s each on 32 vCPUs (AMD EPYC, Intel Xeon).", "single points in VASP, in r²SCAN+rVV10, 6 runs (18 to 120 atoms): 244 to 634 s each on 32 vCPUs (AMD EPYC, Intel Xeon).", "single points in VASP, in rev-vdW-DF2, with spin, 3 runs (57 to 120 atoms): 210 to 1,433 s each on 32 vCPUs (AMD EPYC, Intel Xeon).", "single points in VASP, in rev-vdW-DF2, optB88-vdW, BEEF-vdW, 3 runs (18 to 42 atoms): 394 to 588 s each on 16 vCPUs (AMD EPYC).", "search over packings with the learned potential PET-MAD-S and D3, 6 runs (27 to 57 atoms): 136 to 345 s each on 16 vCPUs (AMD EPYC)."]}